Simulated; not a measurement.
{"material": "P-3m1 CaI₂(0001) on Imma MgB₇(001)", "family": "junctions of semiconductors and insulators", "design": {"substrate": "MgB7", "film": "CaI2", "fit": 1}, "method": "One abrupt interface between two stoichiometric slabs in vacuum, at 0 K, with the film strained to the substrate. Indices are on the axes of each space group's standard setting. Each crystal was relaxed beforehand in r²SCAN+rVV10 in VASP. The learned potential PET-MAD ranked its faces and endings, and with D3 chose the arrangement, and but for magnetic metals and some other magnets set the film's thinning and inner displacements and each slab's far face, which DFT holds as they are. r²SCAN+rVV10 in our DFT code (PAW, 480 eV, dipole correction) relaxed up to 6 Å on each side of the interface, and the same atoms of each slab alone, for up to three pairs of endings. The values are those of the pair with the highest work of separation less the cost of its two cuts, which is the potential's less what the bare slabs gain in DFT. Band edges are those of the unstrained bulk crystals in HSE06, plus any spin–orbit shift from r²SCAN in VASP, lined up by the atoms' potentials in each slab's middle, and followed to the interface along any field there.", "check_against_measurements": {"summary": "The valence offsets were compared with published measurements on 103 pairs, whatever face was measured, and the conduction offsets on 40, many of them derived from measured gaps. They were 0.91 and 0.93 eV off (root mean square). Half of the valence offsets were within 0.38 eV, but 19 missed by over 1 eV, and the worst by 3.9 eV. Sorted afterwards, those with a face that is said to be made neutral by a partly filled plane, or with a warning of a field, did no better than predicting no change, and those with a gap of over 6 eV were about 1.2 eV off. The work and the dipole are unchecked. About a fifth of the library was added after this comparison: most of its magnets, ordered alloys and semimetals, every crystal of over 24 atoms, and those with Pr, Nd or a noble gas.", "properties": {"valence offset": {"bar": "missed, with a mean error in a change of 0.92 eV, against a bar of 0.35 and 1.76 for predicting no change", "least_change_taken_as_resolved": "0.95 eV"}, "conduction offset": {"bar": "missed, with a mean error in a change of 0.70 eV, against a bar of 0.35 and 1.42 for predicting no change", "least_change_taken_as_resolved": "0.95 eV"}}}, "known_limit": "Our DFT code often warns that a k-mesh, which is shifted off Γ, lacks the crystal's symmetry. For 107 bulk crystals with that warning, the HSE06 gaps were within 0.1 eV of VASP's. Its effect on the slabs is untested.", "warnings": ["Only those faces of MgB₇ that have small cells were tried, so it may have one of lower energy.", "Nothing tests how far the two crystals would react in time, or whether this interface could be grown. Other faces, endings or oxygen contents can give very different values."], "caution": "Some of these results are doubtful; see the notes after them.", "substrate": {"formula": "MgB7", "space_group": "Imma", "lattice_lengths_A": [5.954, 10.416, 8.092], "face": "(001)", "cells_in_the_ending": 1, "outer_planes_before_relaxing": "Mg, B₆ at 0.7 Å, MgB₂ at 1.0 Å, B₆ at 1.7 Å (the cut goes through a plane of Mg₂, and leaves it partly filled, with Mg)", "on_the_relaxed_bare_face": "each element's outermost atom lies at a depth of 0.0 Å for Mg and 0.8 Å for B", "hse06_gap_eV": 2.15, "r2scan_rvv10_gap_without_spin_orbit_coupling_eV": 1.67, "spin_orbit_coupling_included": false, "bare_ionisation_energy_eV": 5.48, "bare_electron_affinity_eV": 3.33}, "film": {"formula": "CaI2", "space_group": "P-3m1", "lattice_lengths_A": [4.473, 4.473, 6.988], "face": "(0001)", "cells_in_the_ending": 1, "outer_planes_before_relaxing": "I, Ca at 1.8 Å", "on_the_relaxed_bare_face": "each element's outermost atom lies at a depth of 0.0 Å for I and 1.7 Å for Ca", "note": "The lattice lengths are the unstrained crystal's, and the bare levels the strained film's.", "hse06_gap_eV": 4.28, "r2scan_rvv10_gap_without_spin_orbit_coupling_eV": 3.91, "spin_orbit_coupling_included": true, "bare_ionisation_energy_eV": 6.81, "bare_electron_affinity_eV": 2.53}, "fit": "7 cells of CaI₂(0001) on 2 of MgB₇(001), with [1-540] along [100], in 124.0 Å² and 319 atoms; the film is strained by +1.6% and +0.6% in the plane and −1.5% along its normal", "values": {"valence_offset_eV": -2.07, "conduction_offset_eV": 0.05, "work_of_separation_J_per_m2": 0.2, "shortest_distance_across_A": 3.05, "interface_dipole_eV": -0.75, "alignment": "between types I and II, as the two conduction edges are nearly level"}, "standard_errors": {}, "definitions": {"valence_offset_eV": "The film's valence edge less the substrate's.", "conduction_offset_eV": "The film's conduction edge less the substrate's.", "work_of_separation_J_per_m2": "The energy to part the interface into two relaxed slabs, with the film still strained.", "shortest_distance_across_A": "The shortest distance between an atom of the substrate and one of the film.", "interface_dipole_eV": "How far joining raises the film's levels against the substrate's, from where a common vacuum level puts them."}, "search": ["the learned potential PET-MAD, with D3's dispersion, relaxed 32 placings, and has a work of separation of 0.25 J/m² for this one", "MgB₇ ends, before relaxing and in one cell of its face, in Mg, B₆ at 0.7 Å, MgB₂ at 1.0 Å, B₆ at 1.7 Å (the cut goes through a plane of Mg₂, and leaves it partly filled, with Mg)", "CaI₂ ends, before relaxing and in one cell of its face, in I, Ca at 1.8 Å"], "other_endings": [], "bonding": "shortest distance across 3.05 Å (I–Mg, the film's atom first); contacts within 1.17 times their covalent radii and 0.7 Å of both atoms' shortest: I–Mg 1.6 per nm² at 3.05–3.10 Å", "structure": {"cell_A": [[-11.909, 0.0, 0.0], [-5.954, -10.416, 0.0], [0.0, 0.0, 50.4]], "symbols": "Mg B B B B B B Mg B B B B B B B B B B B B B B B B Mg B B B B B B Mg Mg B B B B B B Mg B B B B B B B B B B B B B B B B Mg B B B B B B Mg Mg B B B B B B Mg B B B B B B B B B B B B B B B B Mg B B B B B B Mg Mg B B B B B B Mg B B B B B B B B B B B B B B B B Mg B B B B B B Mg Mg B B B B B B Mg B B B B B B B B B B B B B B B B Mg B B B B B B Mg Mg B B B B B B Mg B B B B B B B B B B B B B B B B Mg B B B B B B Mg Mg B B B B B B Mg B B B B B B B B B B B B B B B B Mg B B B B B B Mg Mg B B B B B B Mg B B B B B B B B B B B B B B B B Mg B B B B B B Mg I Ca I I Ca I I Ca I I Ca I I Ca I I Ca I I Ca I I Ca I I Ca I I Ca I I Ca I I Ca I I Ca I I Ca I I Ca I I Ca I I Ca I I Ca I I Ca I I Ca I I Ca I", "substrate_atoms": 256, "positions_from_the_learned_potential_A": [[-7.69, -7.81, 7.1], [-8.93, -9.62, 7.7], [-8.94, -6.0, 7.7], [-9.78, -0.63, 7.87], [-8.1, -4.56, 7.87], [-8.1, -0.65, 7.87], [-9.78, -4.58, 7.87], [-5.89, -2.63, 7.96], [-11.89, -6.98, 8.33], [-5.94, -8.64, 8.33], [-7.4, -9.6, 8.63], [-10.45, -6.06, 8.62], [-10.45, -9.56, 8.61], [-7.41, -6.03, 8.64], [-8.94, -1.75, 8.94], [-8.94, -3.46, 8.94], [-8.94, -8.67, 9.23], [-8.94, -6.96, 9.23], [-10.45, -0.8, 9.45], [-7.42, -4.39, 9.45], [-7.42, -0.82, 9.45], [-10.45, -4.41, 9.45], [-11.91, -3.69, 10.03], [-11.91, -1.53, 10.02], [-5.9, -7.81, 10.48], [-8.0, -9.74, 10.36], [-9.86, -5.89, 10.36], [-9.86, -9.74, 10.36], [-8.01, -5.89, 10.36], [-8.93, -0.83, 10.5], [-8.93, -4.38, 10.5], [-10.41, -2.6, 11.11], [-7.45, -2.6, 11.11], [-11.91, -4.34, 11.69], [-11.91, -0.86, 11.69], [-6.89, -5.87, 11.79], [-10.97, -9.76, 11.79], [-10.97, -5.87, 11.79], [-6.9, -9.75, 11.79], [-8.93, -7.81, 12.02], [-8.93, -1.48, 12.18], [-8.93, -3.73, 12.18], [-10.44, -4.39, 12.75], [-7.43, -0.81, 12.75], [-7.43, -4.39, 12.75], [-10.44, -0.81, 12.75], [-11.91, -6.94, 12.92], [-11.91, -8.68, 12.92], [-11.91, -3.48, 13.31], [-11.91, -1.73, 13.31], [-7.43, -6.02, 13.48], [-10.44, -9.6, 13.48], [-10.44, -6.02, 13.48], [-7.43, -9.6, 13.48], [-8.93, -8.94, 14.05], [-8.93, -6.68, 14.05], [-8.93, -2.6, 14.21], [-10.98, -4.54, 14.44], [-6.88, -0.67, 14.44], [-6.88, -4.54, 14.44], [-10.98, -0.67, 14.44], [-11.91, -6.07, 14.54], [-5.95, -9.56, 14.54], [-7.44, -7.81, 15.14], [-10.42, -7.81, 15.14], [-8.93, -9.56, 15.73], [-8.93, -6.07, 15.73], [-9.86, -0.67, 15.84], [-8.0, -4.54, 15.84], [-8.0, -0.67, 15.84], [-9.86, -4.54, 15.84], [-5.95, -2.6, 16.06], [-11.91, -6.68, 16.23], [-11.91, -8.94, 16.23], [-7.46, -9.6, 16.8], [-10.4, -6.02, 16.8], [-10.4, -9.6, 16.8], [-7.46, -6.02, 16.8], [-8.93, -1.73, 16.96], [-8.93, -3.48, 16.96], [-8.93, -8.68, 17.36], [-8.93, -6.94, 17.36], [-10.4, -0.81, 17.52], [-7.46, -4.39, 17.52], [-7.46, -0.81, 17.52], [-10.4, -4.39, 17.52], [-11.91, -3.73, 18.09], [-11.91, -1.48, 18.09], [-11.72, -7.81, 18.29], [-7.99, -9.76, 18.47], [-9.87, -5.87, 18.48], [-9.87, -9.75, 18.48], [-7.99, -5.86, 18.47], [-8.93, -0.87, 18.59], [-8.94, -4.34, 18.58], [-10.42, -2.59, 19.16], [-7.44, -2.59, 19.18], [-11.92, -4.37, 19.77], [-11.91, -0.84, 19.77], [-6.88, -5.88, 19.89], [-10.99, -9.74, 19.9], [-10.99, -5.89, 19.9], [-6.88, -9.74, 19.9], [-8.67, -7.81, 19.78], [-8.94, -1.55, 20.32], [-8.94, -3.69, 20.24], [-10.41, -4.41, 20.81], [-7.47, -0.81, 20.85], [-7.47, -4.42, 20.81], [-10.41, -0.83, 20.86], [-5.97, -6.96, 21.02], [-11.92, -8.66, 21.02], [-11.92, -3.46, 21.35], [-11.94, -1.74, 21.35], [-7.5, -6.08, 21.61], [-10.39, -9.56, 21.62], [-10.39, -6.06, 21.62], [-7.49, -9.54, 21.61], [-8.93, -8.64, 21.9], [-8.93, -6.98, 21.9], [-8.94, -3.09, 22.39], [-11.04, -4.58, 22.42], [-6.74, -0.58, 22.38], [-6.87, -4.6, 22.42], [-11.17, -0.59, 22.38], [-11.9, -6.03, 22.52], [-6.02, -9.58, 22.54], [-10.58, -7.82, 23.31], [-13.64, -7.81, 7.1], [-14.89, -9.62, 7.7], [-14.89, -6.0, 7.7], [-3.82, -0.63, 7.87], [-14.05, -4.56, 7.87], [-2.14, -0.65, 7.87], [-3.83, -4.58, 7.87], [-11.84, -2.63, 7.96], [-5.94, -6.98, 8.33], [-11.89, -8.64, 8.33], [-13.36, -9.6, 8.63], [-4.5, -6.06, 8.62], [-16.41, -9.56, 8.61], [-13.36, -6.03, 8.64], [-2.98, -1.75, 8.94], [-2.99, -3.46, 8.94], [-14.89, -8.67, 9.23], [-14.89, -6.96, 9.23], [-4.49, -0.8, 9.45], [-13.38, -4.39, 9.45], [-1.47, -0.82, 9.45], [-4.49, -4.41, 9.45], [-5.96, -3.69, 10.03], [-5.96, -1.53, 10.02], [-11.86, -7.81, 10.48], [-13.96, -9.74, 10.36], [-3.91, -5.89, 10.36], [-15.82, -9.74, 10.36], [-13.96, -5.89, 10.36], [-2.98, -0.83, 10.5], [-2.98, -4.38, 10.5], [-4.46, -2.6, 11.11], [-1.5, -2.6, 11.11], [-5.95, -4.34, 11.69], [-5.95, -0.86, 11.69], [-12.85, -5.87, 11.79], [-16.92, -9.76, 11.79], [-5.01, -5.87, 11.79], [-12.85, -9.75, 11.79], [-14.89, -7.81, 12.02], [-2.98, -1.48, 12.18], [-2.98, -3.73, 12.18], [-4.48, -4.39, 12.75], [-1.47, -0.81, 12.75], [-13.38, -4.39, 12.75], [-4.48, -0.81, 12.75], [-5.95, -6.94, 12.92], [-5.95, -8.68, 12.92], [-5.95, -3.48, 13.31], [-5.95, -1.73, 13.31], [-13.38, -6.02, 13.48], [-16.39, -9.6, 13.48], [-4.48, -6.02, 13.48], [-13.38, -9.6, 13.48], [-14.89, -8.94, 14.05], [-14.89, -6.68, 14.05], [-2.98, -2.6, 14.21], [-5.03, -4.54, 14.44], [-0.93, -0.67, 14.44], [-12.84, -4.54, 14.44], [-5.03, -0.67, 14.44], [-5.95, -6.07, 14.54], [-11.91, -9.56, 14.54], [-13.4, -7.81, 15.14], [-16.37, -7.81, 15.14], [-14.89, -9.56, 15.73], [-14.89, -6.07, 15.73], [-3.9, -0.67, 15.84], [-13.96, -4.54, 15.84], [-2.05, -0.67, 15.84], [-3.9, -4.54, 15.84], [-11.91, -2.6, 16.06], [-5.95, -6.68, 16.23], [-5.95, -8.94, 16.23], [-13.42, -9.6, 16.8], [-4.45, -6.02, 16.8], [-16.36, -9.6, 16.8], [-13.42, -6.02, 16.8], [-2.98, -1.73, 16.96], [-2.98, -3.48, 16.96], [-14.89, -8.68, 17.36], [-14.89, -6.94, 17.36], [-4.45, -0.81, 17.52], [-13.42, -4.39, 17.52], [-1.51, -0.81, 17.52], [-4.45, -4.39, 17.52], [-5.95, -3.73, 18.09], [-5.95, -1.48, 18.09], [-5.75, -7.81, 18.29], [-13.95, -9.76, 18.48], [-3.91, -5.87, 18.49], [-15.82, -9.75, 18.49], [-13.95, -5.86, 18.48], [-2.98, -0.86, 18.58], [-2.98, -4.34, 18.59], [-4.47, -2.61, 19.17], [-13.39, -2.61, 19.18], [-5.95, -4.37, 19.77], [-5.96, -0.84, 19.77], [-12.85, -5.88, 19.9], [-16.93, -9.75, 19.92], [-5.02, -5.88, 19.91], [-12.84, -9.75, 19.91], [-14.64, -7.81, 19.79], [-2.98, -1.52, 20.24], [-2.99, -3.66, 20.32], [-4.46, -4.38, 20.85], [-1.52, -0.79, 20.8], [-13.43, -4.39, 20.84], [-4.45, -0.8, 20.81], [-11.92, -6.96, 21.01], [-5.97, -8.66, 21.02], [-5.98, -3.46, 21.35], [-5.96, -1.75, 21.35], [-13.43, -6.06, 21.64], [-16.37, -9.58, 21.66], [-4.46, -6.04, 21.66], [-13.43, -9.56, 21.65], [-14.88, -8.64, 21.92], [-14.88, -6.98, 21.92], [-2.96, -2.13, 22.4], [-5.21, -4.62, 22.38], [-0.92, -0.61, 22.42], [-12.7, -4.62, 22.38], [-5.07, -0.62, 22.42], [-6.01, -6.05, 22.55], [-11.89, -9.58, 22.55], [-4.65, -7.81, 23.32], [-10.0, -9.11, 43.3], [-12.55, -8.61, 41.55], [-10.86, -6.63, 39.8], [-10.01, -9.1, 36.36], [-12.57, -8.6, 34.61], [-10.87, -6.62, 32.85], [-10.02, -9.1, 29.58], [-12.56, -8.65, 27.88], [-10.8, -6.68, 26.08], [-9.15, -4.65, 43.3], [-11.7, -4.15, 41.55], [-10.01, -2.16, 39.8], [-9.16, -4.63, 36.36], [-11.72, -4.14, 34.61], [-10.01, -2.15, 32.85], [-9.29, -4.59, 29.49], [-11.75, -4.06, 27.63], [-9.95, -2.11, 25.9], [-5.74, -7.62, 43.3], [-8.3, -7.13, 41.55], [-6.6, -5.14, 39.8], [-5.76, -7.61, 36.36], [-8.31, -7.11, 34.61], [-6.61, -5.13, 32.85], [-5.66, -7.63, 29.54], [-8.26, -7.11, 27.95], [-6.67, -5.13, 26.13], [-4.89, -3.16, 43.3], [-7.45, -2.66, 41.55], [-5.75, -0.67, 39.8], [-4.91, -3.14, 36.36], [-7.46, -2.65, 34.61], [-5.76, -0.66, 32.85], [-4.89, -3.11, 29.55], [-7.47, -2.64, 27.86], [-5.82, -0.64, 26.1], [-13.4, -6.14, 43.3], [-4.05, -5.64, 41.55], [-2.35, -3.65, 39.8], [-13.42, -6.12, 36.36], [-4.06, -5.62, 34.61], [-2.36, -3.64, 32.85], [-13.4, -6.05, 29.4], [-4.1, -5.54, 27.8], [-2.45, -3.57, 25.88], [-12.55, -1.67, 43.3], [-3.2, -1.17, 41.55], [-7.45, -9.6, 39.8], [-12.57, -1.66, 36.36], [-3.21, -1.16, 34.61], [-7.46, -9.59, 32.85], [-12.57, -1.68, 29.44], [-3.24, -1.12, 27.78], [-7.53, -9.51, 26.02], [-8.29, -0.18, 43.3], [-16.81, -10.1, 41.55], [-15.11, -8.11, 39.8], [-8.31, -0.17, 36.36], [-16.82, -10.09, 34.61], [-15.12, -8.1, 32.85], [-8.41, -0.15, 29.51], [-16.88, -10.1, 27.74], [-15.14, -8.06, 26.0]], "relaxed_positions_A": [[-7.69, -7.81, 7.1], [-8.93, -9.62, 7.7], [-8.94, -6.0, 7.7], [-9.78, -0.63, 7.87], [-8.1, -4.56, 7.87], [-8.1, -0.65, 7.87], [-9.78, -4.58, 7.87], [-5.89, -2.63, 7.96], [-11.89, -6.98, 8.33], [-5.94, -8.64, 8.33], [-7.4, -9.6, 8.63], [-10.45, -6.06, 8.62], [-10.45, -9.56, 8.61], [-7.41, -6.03, 8.64], [-8.94, -1.75, 8.94], [-8.94, -3.46, 8.94], [-8.94, -8.67, 9.23], [-8.94, -6.96, 9.23], [-10.45, -0.8, 9.45], [-7.42, -4.39, 9.45], [-7.42, -0.82, 9.45], [-10.45, -4.41, 9.45], [-11.91, -3.69, 10.03], [-11.91, -1.53, 10.02], [-5.9, -7.81, 10.48], [-8.0, -9.74, 10.36], [-9.86, -5.89, 10.36], [-9.86, -9.74, 10.36], [-8.01, -5.89, 10.36], [-8.93, -0.83, 10.5], [-8.93, -4.38, 10.5], [-10.41, -2.6, 11.11], [-7.45, -2.6, 11.11], [-11.91, -4.34, 11.69], [-11.91, -0.86, 11.69], [-6.89, -5.87, 11.79], [-10.97, -9.76, 11.79], [-10.97, -5.87, 11.79], [-6.9, -9.75, 11.79], [-8.93, -7.81, 12.02], [-8.93, -1.48, 12.18], [-8.93, -3.73, 12.18], [-10.44, -4.39, 12.75], [-7.43, -0.81, 12.75], [-7.43, -4.39, 12.75], [-10.44, -0.81, 12.75], [-11.91, -6.94, 12.92], [-11.91, -8.68, 12.92], [-11.91, -3.48, 13.31], [-11.91, -1.73, 13.31], [-7.43, -6.02, 13.48], [-10.44, -9.6, 13.48], [-10.44, -6.02, 13.48], [-7.43, -9.6, 13.48], [-8.93, -8.94, 14.05], [-8.93, -6.68, 14.05], [-8.93, -2.6, 14.21], [-10.98, -4.54, 14.44], [-6.88, -0.67, 14.44], [-6.88, -4.54, 14.44], [-10.98, -0.67, 14.44], [-11.91, -6.07, 14.54], [-5.95, -9.56, 14.54], [-7.44, -7.81, 15.14], [-10.42, -7.81, 15.14], [-8.93, -9.56, 15.73], [-8.93, -6.07, 15.73], [-9.86, -0.67, 15.84], [-8.0, -4.54, 15.84], [-8.0, -0.67, 15.84], [-9.86, -4.54, 15.84], [-5.95, -2.6, 16.06], [-11.91, -6.68, 16.23], [-11.91, -8.94, 16.23], [-7.46, -9.6, 16.8], [-10.4, -6.02, 16.8], [-10.4, -9.6, 16.8], [-7.46, -6.02, 16.8], [-8.93, -1.73, 16.96], [-8.93, -3.48, 16.96], [-8.93, -8.68, 17.36], [-8.93, -6.94, 17.36], [-10.4, -0.81, 17.52], [-7.46, -4.39, 17.52], [-7.46, -0.81, 17.52], [-10.4, -4.39, 17.52], [-11.91, -3.73, 18.09], [-11.91, -1.48, 18.09], [-11.69, -7.82, 18.28], [-8.0, -9.77, 18.48], [-9.87, -5.86, 18.49], [-9.87, -9.77, 18.48], [-8.0, -5.85, 18.48], [-8.93, -0.88, 18.59], [-8.94, -4.35, 18.6], [-10.43, -2.6, 19.22], [-7.43, -2.61, 19.23], [-11.92, -4.37, 19.79], [-11.9, -0.84, 19.79], [-6.86, -5.88, 19.9], [-11.0, -9.74, 19.89], [-11.01, -5.89, 19.89], [-6.87, -9.74, 19.9], [-8.62, -7.81, 19.82], [-8.93, -1.53, 20.32], [-8.94, -3.71, 20.32], [-10.45, -4.42, 20.85], [-7.48, -0.8, 20.85], [-7.43, -4.43, 20.84], [-10.39, -0.82, 20.86], [-5.95, -6.97, 20.95], [-11.93, -8.65, 20.94], [-11.93, -3.49, 21.4], [-11.92, -1.73, 21.4], [-7.46, -6.12, 21.61], [-10.42, -9.51, 21.59], [-10.43, -6.12, 21.6], [-7.47, -9.49, 21.61], [-8.93, -8.64, 21.91], [-8.93, -6.97, 21.92], [-8.95, -4.12, 22.72], [-11.1, -4.67, 22.53], [-6.71, -0.49, 22.32], [-6.8, -4.65, 22.52], [-11.16, -0.51, 22.33], [-11.94, -6.17, 22.51], [-5.98, -9.48, 22.54], [-10.47, -7.82, 23.43], [-13.64, -7.81, 7.1], [-14.89, -9.62, 7.7], [-14.89, -6.0, 7.7], [-3.82, -0.63, 7.87], [-14.05, -4.56, 7.87], [-2.14, -0.65, 7.87], [-3.83, -4.58, 7.87], [-11.84, -2.63, 7.96], [-5.94, -6.98, 8.33], [-11.89, -8.64, 8.33], [-13.36, -9.6, 8.63], [-4.5, -6.06, 8.62], [-16.41, -9.56, 8.61], [-13.36, -6.03, 8.64], [-2.98, -1.75, 8.94], [-2.99, -3.46, 8.94], [-14.89, -8.67, 9.23], [-14.89, -6.96, 9.23], [-4.49, -0.8, 9.45], [-13.38, -4.39, 9.45], [-1.47, -0.82, 9.45], [-4.49, -4.41, 9.45], [-5.96, -3.69, 10.03], [-5.96, -1.53, 10.02], [-11.86, -7.81, 10.48], [-13.96, -9.74, 10.36], [-3.91, -5.89, 10.36], [-15.82, -9.74, 10.36], [-13.96, -5.89, 10.36], [-2.98, -0.83, 10.5], [-2.98, -4.38, 10.5], [-4.46, -2.6, 11.11], [-1.5, -2.6, 11.11], [-5.95, -4.34, 11.69], [-5.95, -0.86, 11.69], [-12.85, -5.87, 11.79], [-16.92, -9.76, 11.79], [-5.01, -5.87, 11.79], [-12.85, -9.75, 11.79], [-14.89, -7.81, 12.02], [-2.98, -1.48, 12.18], [-2.98, -3.73, 12.18], [-4.48, -4.39, 12.75], [-1.47, -0.81, 12.75], [-13.38, -4.39, 12.75], [-4.48, -0.81, 12.75], [-5.95, -6.94, 12.92], [-5.95, -8.68, 12.92], [-5.95, -3.48, 13.31], [-5.95, -1.73, 13.31], [-13.38, -6.02, 13.48], [-16.39, -9.6, 13.48], [-4.48, -6.02, 13.48], [-13.38, -9.6, 13.48], [-14.89, -8.94, 14.05], [-14.89, -6.68, 14.05], [-2.98, -2.6, 14.21], [-5.03, -4.54, 14.44], [-0.93, -0.67, 14.44], [-12.84, -4.54, 14.44], [-5.03, -0.67, 14.44], [-5.95, -6.07, 14.54], [-11.91, -9.56, 14.54], [-13.4, -7.81, 15.14], [-16.37, -7.81, 15.14], [-14.89, -9.56, 15.73], [-14.89, -6.07, 15.73], [-3.9, -0.67, 15.84], [-13.96, -4.54, 15.84], [-2.05, -0.67, 15.84], [-3.9, -4.54, 15.84], [-11.91, -2.6, 16.06], [-5.95, -6.68, 16.23], [-5.95, -8.94, 16.23], [-13.42, -9.6, 16.8], [-4.45, -6.02, 16.8], [-16.36, -9.6, 16.8], [-13.42, -6.02, 16.8], [-2.98, -1.73, 16.96], [-2.98, -3.48, 16.96], [-14.89, -8.68, 17.36], [-14.89, -6.94, 17.36], [-4.45, -0.81, 17.52], [-13.42, -4.39, 17.52], [-1.51, -0.81, 17.52], [-4.45, -4.39, 17.52], [-5.95, -3.73, 18.09], [-5.95, -1.48, 18.09], [-5.72, -7.81, 18.28], [-13.96, -9.78, 18.47], [-3.9, -5.86, 18.48], [-15.81, -9.77, 18.48], [-13.96, -5.85, 18.47], [-2.98, -0.86, 18.6], [-2.98, -4.33, 18.58], [-4.48, -2.6, 19.22], [-13.39, -2.6, 19.22], [-5.95, -4.37, 19.78], [-5.97, -0.84, 19.78], [-12.85, -5.87, 19.87], [-16.93, -9.75, 19.89], [-5.02, -5.88, 19.88], [-12.85, -9.75, 19.88], [-14.59, -7.82, 19.8], [-2.98, -1.49, 20.3], [-2.98, -3.68, 20.31], [-4.44, -4.4, 20.84], [-1.48, -0.78, 20.84], [-13.44, -4.4, 20.85], [-4.49, -0.77, 20.83], [-11.94, -6.98, 20.93], [-5.95, -8.65, 20.95], [-5.96, -3.48, 21.39], [-5.96, -1.72, 21.39], [-13.44, -6.11, 21.6], [-16.36, -9.54, 21.61], [-4.45, -6.09, 21.6], [-13.42, -9.52, 21.62], [-14.88, -8.63, 21.91], [-14.89, -7.0, 21.9], [-2.99, -1.33, 22.67], [-5.2, -4.71, 22.31], [-0.86, -0.55, 22.52], [-12.7, -4.72, 22.33], [-5.09, -0.56, 22.52], [-5.97, -6.16, 22.55], [-11.91, -9.45, 22.55], [-4.51, -7.81, 23.44], [-10.02, -9.12, 43.53], [-12.57, -8.62, 41.78], [-10.88, -6.64, 40.02], [-10.03, -9.1, 36.59], [-12.59, -8.61, 34.84], [-10.88, -6.62, 33.08], [-10.04, -9.14, 29.73], [-12.58, -8.65, 28.0], [-10.83, -6.65, 26.27], [-9.16, -4.66, 43.53], [-11.72, -4.16, 41.78], [-10.03, -2.17, 40.02], [-9.18, -4.64, 36.59], [-11.74, -4.14, 34.84], [-10.03, -2.16, 33.08], [-9.27, -4.59, 29.69], [-11.77, -4.09, 27.83], [-10.04, -2.12, 26.1], [-5.76, -7.63, 43.53], [-8.32, -7.14, 41.78], [-6.62, -5.15, 40.02], [-5.78, -7.62, 36.59], [-8.33, -7.12, 34.84], [-6.63, -5.14, 33.08], [-5.71, -7.64, 29.72], [-8.3, -7.12, 28.07], [-6.69, -5.16, 26.28], [-4.91, -3.17, 43.53], [-7.47, -2.67, 41.78], [-5.77, -0.68, 40.02], [-4.93, -3.15, 36.59], [-7.48, -2.66, 34.84], [-5.78, -0.67, 33.08], [-4.93, -3.12, 29.68], [-7.52, -2.65, 27.95], [-5.86, -0.65, 26.23], [-13.42, -6.14, 43.53], [-4.07, -5.65, 41.78], [-2.37, -3.66, 40.02], [-13.44, -6.13, 36.59], [-4.08, -5.63, 34.84], [-2.38, -3.65, 33.08], [-13.43, -6.09, 29.62], [-4.12, -5.58, 27.94], [-2.44, -3.65, 26.08], [-12.57, -1.68, 43.53], [-3.22, -1.18, 41.78], [-7.47, -9.61, 40.02], [-12.59, -1.66, 36.59], [-3.23, -1.17, 34.84], [-7.48, -9.6, 33.08], [-12.63, -1.67, 29.62], [-3.27, -1.15, 27.87], [-7.57, -9.52, 26.15], [-8.31, -0.19, 43.53], [-16.83, -10.11, 41.78], [-15.13, -8.12, 40.02], [-8.33, -0.18, 36.59], [-16.84, -10.1, 34.84], [-15.14, -8.11, 33.08], [-8.42, -0.17, 29.67], [-16.92, -10.1, 27.88], [-15.14, -8.09, 26.19]], "largest_force_eV_per_A": 0.078}, "notes_on_the_results": {"warnings": ["Alone, the slab of MgB₇ has states deep in its gap, as a face that isn't fully reconstructed does. Its bare levels, the dipole and the work may therefore be far from a real surface's, and so may the line-up where the crystals hardly bond.", "The joined cell has rearranged, moving an atom of Mg in MgB₇ by 1.6 Å, and another search could end elsewhere."]}, "run_times": ["structure search with the learned potential PET-MAD and D3 (319 atoms): 1,399 s on 16 vCPUs (AMD EPYC).", "r²SCAN+rVV10 potentials and edges of a bulk crystal in our DFT code, 2 runs (3 to 32 atoms): 3 to 11 s each on 16 vCPUs (AMD EPYC, Intel Xeon).", "HSE06 band edges of a bulk crystal in our DFT code, 2 runs (3 to 32 atoms): 5 to 22 s each on 16 vCPUs (AMD EPYC, Intel Xeon).", "r²SCAN+rVV10 relaxation of a slab in our DFT code, 3 runs (63 to 319 atoms): 34 to 3,056 s each on 16 vCPUs (AMD EPYC, Intel Xeon).", "r²SCAN+rVV10 single point of a slab in our DFT code, 3 runs (63 to 319 atoms): 12 to 429 s each on 16 vCPUs (AMD EPYC)."]}